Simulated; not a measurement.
{"series": "Adsorption of CF2 on the hydroxylated (100) faces of Si and Ge", "what_changes": "the share of Ge", "about": "These values are gathered from the members' own records, and the series may have further members that aren't given here. A pair of members is compared in the methods that have both. The methods disagree on it if two put it in opposite orders, each by more than any stated margin, and it's otherwise too close to tell if one is within that margin. Signs are counted likewise. A percentage is null where the mean size is within the margin. Agreement between methods doesn't show that they're right.", "quantities": [{"quantity": "adsorption energy, in eV", "methods_and_checks": ["Plane-wave PAW DFT, with one adsorbate in a periodic slab's cell. A learned potential proposed the poses, r²SCAN+rVV10 relaxed the best, and the other functionals took its lowest structure, which they relaxed again on metals and left as it was elsewhere, so another form may be lower in them. Each value is for the lowest structure found in which the adsorbate stays whole, counted from the clean slab and the free adsorbate, and is negative for binding. A member that reacted in every start, or in effect in its lowest structure, is missing. Reactions weren't searched for and no barrier was calculated, so a member with no remark on a lower product may be only metastable too. Members can also differ in their cell, as each one's coverage shows, and unlike surfaces in their slab's thickness and in how fully they're ended."], "members": [{"member": "Si(100)-(2×1), with one OH and one H on each dimer, and every OH on the same side of the row", "note": "0.8 per nm²; no bond to the surface; counted from a metastable form of the clean slab; the search also met a lower product of a reaction, at -2.85 eV in r²SCAN+rVV10; its class is unchecked against measurements", "r²SCAN+rVV10": -0.45, "rev-vdW-DF2": -0.41, "RPBE-D3": -0.32, "HSE06-D3": -0.4, "ωB97M-V": -0.37}, {"member": "Si₀.₅Ge₀.₅(100), with OH on each dimer's Si and H on its Ge, on alternate sides of the row", "note": "0.8 per nm²; C bonded to the surface's H at 1.23 Å, hydrogen-bonded; the search also met a lower product of a reaction, at -2.59 eV in r²SCAN+rVV10; its class is unchecked against measurements", "r²SCAN+rVV10": -0.56, "rev-vdW-DF2": -0.62, "RPBE-D3": -0.51, "HSE06-D3": -0.33, "ωB97M-V": 0.22}, {"member": "Ge(100)-(2×1), with one OH and one H on each dimer, and every OH on the same side of the row", "note": "0.8 per nm²; no bond to the surface; the search also met a lower product of a reaction, at -2.67 eV in r²SCAN+rVV10; its class is unchecked against measurements", "r²SCAN+rVV10": -0.47, "rev-vdW-DF2": -0.4, "RPBE-D3": -0.29, "HSE06-D3": -0.39, "ωB97M-V": -0.37}], "agreement": {"margin": 0.05, "all methods": {"on_each_member's_sign": {"agree": 2, "disagree": 1}, "on_each_pair's_order": {"agree": 0, "disagree": 2, "too_close_to_tell": 1}}, "rev-vdW-DF2 against r²SCAN+rVV10": {"on_each_member's_sign": {"agree": 3, "disagree": 0}, "on_each_pair's_order": {"agree": 2, "disagree": 0, "too_close_to_tell": 1}, "mean_difference": 0.0167, "mean_absolute_difference_as_percent_of_the_mean_size": 11.5, "mean_absolute_difference_in_changes_between_members_as_percent_of_their_mean_size": 118.2}, "RPBE-D3 against r²SCAN+rVV10": {"on_each_member's_sign": {"agree": 3, "disagree": 0}, "on_each_pair's_order": {"agree": 2, "disagree": 0, "too_close_to_tell": 1}, "mean_difference": 0.12, "mean_absolute_difference_as_percent_of_the_mean_size": 24.3, "mean_absolute_difference_in_changes_between_members_as_percent_of_their_mean_size": 118.2}, "HSE06-D3 against r²SCAN+rVV10": {"on_each_member's_sign": {"agree": 3, "disagree": 0}, "on_each_pair's_order": {"agree": 0, "disagree": 2, "too_close_to_tell": 1}, "mean_difference": 0.12, "mean_absolute_difference_as_percent_of_the_mean_size": 24.3, "mean_absolute_difference_in_changes_between_members_as_percent_of_their_mean_size": 163.6}, "ωB97M-V against r²SCAN+rVV10": {"on_each_member's_sign": {"agree": 2, "disagree": 1}, "on_each_pair's_order": {"agree": 0, "disagree": 2, "too_close_to_tell": 1}, "mean_difference": 0.32, "mean_absolute_difference_as_percent_of_the_mean_size": 64.9, "mean_absolute_difference_in_changes_between_members_as_percent_of_their_mean_size": 636.4}}}]}